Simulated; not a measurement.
{"series": "Clean interfaces of NiAl(110) with liners and caps", "what_changes": "the partner, with the strain and turn that fit it", "about": "These values are gathered from the members' own records, and the series may have further members that aren't given here. A pair of members is compared in the methods that have both. The methods disagree on it if two put it in opposite orders, each by more than any stated margin, and it's otherwise too close to tell if one is within that margin. Signs are counted likewise. A percentage is null where the mean size is within the margin. Agreement between methods doesn't show that they're right.", "quantities": [{"quantity": "the work of adhesion, in J/m²", "methods_and_checks": ["The other methods are single points on those structures, scaled to their own volumes of the wire. This sort missed its lab check, of works of adhesion. Differences between pairs were off by 1.35 J/m², or 143% of their measured size. Ours was the weakest of the one to three interfaces that we calculated for a pair. Those are at 0 K, and their bare faces can be far more reactive than real ones, while most measurements were made hot."], "members": [{"member": "coincidence interface of NiAl(110) with two sheets of graphene", "note": "For the cell that is parted in the wire the DFT code warned of dispersion_reference_change (in RPBE+D4).", "r²SCAN+rVV10": 0.39, "r²SCAN": 0.08, "rev-vdW-DF2": 0.34, "RPBE+D4": 0.43}, {"member": "coincidence interface of NiAl(110) with Al-terminated α-Al2O3(0001)", "note": "The partner is strained by up to 3.7%, which a thick film wouldn't be. The searches didn't all end on one form, so a lower one may have been missed. Atoms of the wire have joined the partner's first layer, which is of their element, and so changed its termination. The work of separation splits that layer arbitrarily.", "r²SCAN": 1.97, "r²SCAN+rVV10": 2.37, "PBEsol": 2.06, "RPBE": 1.35}, {"member": "coincidence interface of NiAl(110) with Si-terminated 3C-SiC(111)", "note": "For the parted cell the DFT code warned of changed_order (in r²SCAN, r²SCAN+rVV10, PBEsol and RPBE). For the parted cell with a perfect face the DFT code warned of changed_order (in r²SCAN, r²SCAN+rVV10, PBEsol and RPBE) and unconfirmed_state (in r²SCAN and r²SCAN+rVV10).", "r²SCAN": 3.04, "r²SCAN+rVV10": 3.48, "PBEsol": 3.41, "RPBE": 2.63}, {"member": "coincidence interface of NiAl(110) with N-terminated wurtzite AlN(000-1)", "note": "The partner is strained by up to 3.7%, which a thick film wouldn't be. The searches didn't all end on one form, so a lower one may have been missed. For the cell that is parted in the wire the DFT code warned of changed_order (in r²SCAN, r²SCAN+rVV10, PBEsol and RPBE) and lost_moment (in r²SCAN, r²SCAN+rVV10, PBEsol and RPBE).", "r²SCAN": 3.44, "r²SCAN+rVV10": 3.86, "PBEsol": 3.69, "RPBE": 2.77}, {"member": "coincidence interface of NiAl(110) with Ru(0001)", "r²SCAN": 3.7, "r²SCAN+rVV10": 4.31, "PBEsol": 3.94, "RPBE": 3.09}, {"member": "coincidence interface of NiAl(110) with bcc Ta(110)", "r²SCAN": 3.85, "r²SCAN+rVV10": 4.36, "PBEsol": 3.88, "RPBE": 3.24}, {"member": "coincidence interface of NiAl(110) with Ta-terminated WC-type TaN(0001)", "r²SCAN": 4.13, "r²SCAN+rVV10": 4.67, "PBEsol": 4.25, "RPBE": 3.55}, {"member": "coincidence interface of NiAl(110) with O-terminated α-quartz SiO2(0001)", "note": "The searches didn't all end on one form, so a lower one may have been missed. Every layer of the partner has left its own lattice, by 0.31 Å or more, so the values are for that distorted crystal. The bare, oxygen-rich face pairs its oxygens in ways that differ from case to case, and the lowest wasn't searched for, so its works may be high. For the parted cell the DFT code warned of changed_order (in PBEsol and RPBE). For the cell that is parted in the wire the DFT code warned of changed_spin (in r²SCAN and r²SCAN+rVV10) and lost_moment (in PBEsol).", "r²SCAN": 5.0, "r²SCAN+rVV10": 5.32, "PBEsol": 4.76, "RPBE": 4.0}], "agreement": {"margin": 0.05, "all methods": {"on_each_member's_sign": {"agree": 8, "disagree": 0}, "on_each_pair's_order": {"agree": 27, "disagree": 1}}, "r²SCAN against r²SCAN+rVV10": {"on_each_member's_sign": {"agree": 8, "disagree": 0}, "on_each_pair's_order": {"agree": 27, "disagree": 0, "too_close_to_tell": 1}, "mean_difference": -0.444, "mean_absolute_difference_as_percent_of_the_mean_size": 12.3, "mean_absolute_difference_in_changes_between_members_as_percent_of_their_mean_size": 7.2}, "PBEsol against r²SCAN+rVV10": {"on_each_member's_sign": {"agree": 7, "disagree": 0}, "on_each_pair's_order": {"agree": 20, "disagree": 0, "too_close_to_tell": 1}, "mean_difference": -0.34, "mean_absolute_difference_as_percent_of_the_mean_size": 8.4, "mean_absolute_difference_in_changes_between_members_as_percent_of_their_mean_size": 18.8}, "RPBE against r²SCAN+rVV10": {"on_each_member's_sign": {"agree": 7, "disagree": 0}, "on_each_pair's_order": {"agree": 20, "disagree": 0, "too_close_to_tell": 1}, "mean_difference": -1.11, "mean_absolute_difference_as_percent_of_the_mean_size": 27.3, "mean_absolute_difference_in_changes_between_members_as_percent_of_their_mean_size": 15.7}}}]}